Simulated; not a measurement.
{"formula": "RaSeO3", "space_group": "P2_1/m", "property": "Bader charges", "method": {"name": "r²SCAN, with Bader's analysis of the density", "program": "our DFT code", "known_error": "In our tests on over 100 crystals, our DFT code's and VASP's mean charges of an element differed by 0.01 e in the median, and by about 0.3 e at most, in perchlorates, where our DFT code's match a calculation with all the electrons."}, "notes": ["A Bader charge is not an oxidation state: in a salt it's usually smaller, and in an alloy it also counts how the atoms share the space.", "Our own script averages the atoms' charges, and gives any maximum of the density on a bond between two like atoms of a non-metal or metalloid to those atoms.", "The values leave out spin–orbit coupling.", "The remaining notes are on the crystal's structure and ground state.", "Nearly all the compounds of Ra from which the hull is built are copies of like elements' compounds, so a missing competing phase is likelier than usual.", "The gap in r²SCAN is typically 20 to 30% too narrow, by our tests."], "values": {"mean_charges_e": {"Ra": 1.71, "Se": 1.97, "O": -1.23}, "mean_basin_volumes_Å3": {"Ra": 28.2, "Se": 15.4, "O": 16.7}}, "structure": {"cell": {"a": 4.838, "b": 5.765, "c": 7.051, "beta": 107.38}, "sites": [["Ra", "2e", 0.1561, 0.25, 0.2903], ["Se", "2e", 0.4327, 0.25, 0.8363], ["O", "2e", 0.7977, 0.25, 0.8785], ["O", "4f", 0.3251, 0.0209, 0.6796]], "relaxed_in": "r²SCAN", "starting_structure": "a guess, made by putting other elements into another crystal's structure, with its cell estimated from like compounds, by learned potentials and a fit to DFT's volumes"}, "ground_state": {"method": "r²SCAN", "program": "our DFT code", "energy_above_hull_meV_per_atom": 0, "magnetic_order": "none"}, "run_times": {"this_property": ["Our DFT code, r²SCAN single point with Bader charges (10 atoms, 200 k-points): 34 s on 4 vCPUs (Intel Xeon)."]}}